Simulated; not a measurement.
{"series": "Local modes of Nb_Zr–Si_Zr in monoclinic ZrO₂, by charge", "what_changes": "the charge", "about": "These values are gathered from the members' own records, and the series may have further members that aren't given here. A pair of members is compared in the methods that have both. The methods disagree on it if two put it in opposite orders, each by more than any stated margin, and it's otherwise too close to tell if one is within that margin. Signs are counted likewise. A percentage is null where the mean size is within the margin. Agreement between methods doesn't show that they're right.", "quantities": [{"quantity": "the harmonic wavenumber of the highest local vibrational mode of the defect's light atoms and their neighbours, in cm⁻¹", "methods_and_checks": ["Plane-wave PAW DFT in VASP, by finite displacements, in cells of 64 to 224 sites. Each method relaxes the defect itself, on one fixed lattice. A mode counts as local only outside the host's phonon bands, so a defect with none may still vibrate faster than one whose mode lies in a gap between them. Another method's value is for the mode that is highest in r²SCAN, though it may not be that method's own highest. It's r²SCAN's value times their ratio, which may be from a smaller cell or fewer k-points. A small v is a vacancy. For modes of heavier atoms, r²SCAN passed a check against 45 measured lines in semiconductors, with none in an oxide. It found no mode for one. Its harmonic values of the rest were 2.0% off on average and 9% at worst, and its changes between defects in one host were 8% off, with the right sign in 269 of the 270 that were over 3%. HSE06 was about 2% off, and PBEsol and RPBE 3 to 4% too low."], "members": [{"member": "-1", "note": "In r²SCAN it lies 17% above the host's phonon bands. The light atom with the largest share is Si (18%), which is nearest to O at 1.64 Å and O at 1.65 Å.", "r²SCAN": 943.0, "HSE06": 946.0, "PBEsol": 897.0, "RPBE": 910.0}, {"member": "0", "note": "In r²SCAN it lies 17% above the host's phonon bands. The light atom with the largest share is Si (20%), which is nearest to O at 1.64 Å and O at 1.65 Å.", "r²SCAN": 947.0, "HSE06": 949.0, "PBEsol": 908.0, "RPBE": 920.0}, {"member": "+1", "note": "In r²SCAN it lies 17% above the host's phonon bands. The light atom with the largest share is Si (20%), which is nearest to O at 1.64 Å and O at 1.65 Å.", "r²SCAN": 941.0, "HSE06": 941.0, "PBEsol": 907.0, "RPBE": 919.0}], "agreement": {"margin": 10.0, "all methods": {"on_each_member's_sign": {"agree": 3, "disagree": 0}, "on_each_pair's_order": {"agree": 0, "disagree": 0, "too_close_to_tell": 3}}, "HSE06 against r²SCAN": {"on_each_member's_sign": {"agree": 3, "disagree": 0}, "on_each_pair's_order": {"agree": 0, "disagree": 0, "too_close_to_tell": 3}, "mean_difference": 1.67, "mean_absolute_difference_as_percent_of_the_mean_size": 0.2, "mean_absolute_difference_in_changes_between_members_as_percent_of_their_mean_size": null}, "PBEsol against r²SCAN": {"on_each_member's_sign": {"agree": 3, "disagree": 0}, "on_each_pair's_order": {"agree": 0, "disagree": 0, "too_close_to_tell": 3}, "mean_difference": -39.7, "mean_absolute_difference_as_percent_of_the_mean_size": 4.2, "mean_absolute_difference_in_changes_between_members_as_percent_of_their_mean_size": null}, "RPBE against r²SCAN": {"on_each_member's_sign": {"agree": 3, "disagree": 0}, "on_each_pair's_order": {"agree": 0, "disagree": 0, "too_close_to_tell": 3}, "mean_difference": -27.3, "mean_absolute_difference_as_percent_of_the_mean_size": 2.9, "mean_absolute_difference_in_changes_between_members_as_percent_of_their_mean_size": null}}}]}